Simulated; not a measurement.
{"material": "amorphous Si₇₈Y₂₂ oxynitride with 38% N", "family": "silicate, aluminate and oxynitride glasses", "design": {"Al": 0, "Mg": 0, "Sr": 0, "La": 0, "Y": 22, "Sc": 0, "Ta": 0, "Ti": 0, "nitrogen": 38}, "nominal_atomic_percent": {"Si": 30.14, "Y": 8.5, "O": 38.05, "N": 23.32}, "method": "One small cell of this glass, which a learned potential quenched from the melt. r²SCAN in the DFT code relaxed the atoms without spin, in a cell whose volume the potential had set, and HSE06 was run on the result. A gap lies between a cell's highest filled and lowest empty levels at Γ, so tail and defect states count. The formation energy is from the elements' crystals and O₂ and N₂ molecules, with no correction. The quench is many orders of magnitude faster than any real melt's, and the glass has no hydrogen or pores, so a deposited film may be denser or lighter. This composition may crystallise, unmix or lose nitrogen when it is really melted.", "check_against_measurements": "None of these values has been checked against measurements.", "atoms_in_the_cell": {"N": 19, "O": 30, "Si": 24, "Y": 7}, "shows_crystalline_order": false, "formation_energy_ev_per_atom": -2.318, "r2scan_gap_ev": 3.622, "hse06_gap_ev": 4.55, "relaxation": {"converged": true, "steps": 17, "energy_change_ev": -0.156, "largest_force_left_ev_per_angstrom": 0.016}, "structure_from_the_learned_potential": {"cubic_cell_side_angstrom": 10.094, "positions_angstrom": {"N": [[2.428, 9.242, 6.474], [4.115, 7.044, 9.884], [2.919, 4.726, 1.206], [3.024, 1.871, 5.837], [2.177, 9.462, 1.108], [2.326, 5.093, 8.572], [3.73, 1.765, 1.723], [9.764, 8.722, 10.05], [9.797, 8.965, 7.185], [4.519, 8.785, 4.821], [3.164, 4.69, 5.834], [9.402, 2.65, 7.834], [8.478, 2.816, 5.056], [5.443, 6.007, 4.341], [8.159, 0.411, 9.307], [0.375, 0.976, 5.675], [3.99, 6.773, 6.735], [0.116, 4.447, 1.744], [6.249, 6.018, 1.57]], "O": [[1.296, 6.766, 6.599], [1.859, 8.111, 8.769], [2.619, 3.338, 3.557], [1.54, 6.119, 3.469], [4.634, 7.874, 2.457], [2.358, 0.114, 3.955], [6.558, 2.625, 8.365], [7.625, 4.548, 3.09], [9.805, 1.188, 1.399], [7.86, 0.274, 5.815], [8.959, 6.901, 2.789], [8.304, 3.068, 0.183], [4.053, 0.102, 9.556], [5.054, 3.798, 2.785], [6.819, 1.424, 3.498], [6.965, 8.208, 3.886], [7.909, 7.658, 8.363], [8.214, 9.384, 2.01], [8.656, 5.861, 6.403], [7.173, 5.288, 8.685], [4.902, 9.06, 7.652], [0.807, 3.616, 5.565], [9.504, 8.837, 4.391], [5.662, 4.516, 6.723], [5.951, 8.553, 0.196], [5.746, 1.673, 5.785], [9.572, 5.679, 9.051], [4.798, 4.341, 9.296], [1.42, 6.962, 1.117], [2.194, 1.871, 9.567]], "Si": [[3.557, 3.388, 2.17], [1.447, 5.472, 1.95], [3.989, 8.424, 6.366], [9.022, 10.058, 0.742], [3.524, 5.36, 9.725], [2.55, 5.773, 7.053], [9.362, 9.787, 5.739], [9.741, 2.494, 6.163], [5.447, 7.71, 3.947], [2.007, 0.54, 5.49], [8.156, 2.147, 8.903], [2.903, 0.837, 0.542], [7.235, 1.647, 5.085], [1.259, 8.273, 7.271], [6.054, 4.225, 8.273], [8.823, 8.995, 8.614], [5.318, 7.256, 1.035], [8.437, 6.124, 7.963], [1.313, 8.347, 0.194], [4.688, 5.478, 5.808], [8.422, 8.34, 3.228], [2.423, 3.348, 5.183], [4.658, 8.662, 9.271], [6.07, 5.075, 2.959]], "Y": [[9.477, 5.293, 4.48], [8.439, 5.649, 0.936], [8.566, 2.585, 2.46], [4.489, 1.437, 7.592], [4.551, 1.061, 3.849], [0.735, 3.609, 9.532], [2.393, 8.265, 3.031]]}}, "structure_relaxed_by_dft": {"cubic_cell_side_angstrom": 10.094, "positions_angstrom": {"N": [[2.448, 9.234, 6.483], [4.132, 7.006, 9.878], [2.889, 4.696, 1.208], [2.989, 1.866, 5.87], [2.168, 9.466, 1.094], [2.321, 5.054, 8.556], [3.712, 1.76, 1.737], [9.792, 8.762, 10.036], [9.802, 8.964, 7.196], [4.607, 8.805, 4.861], [3.159, 4.712, 5.801], [9.39, 2.623, 7.873], [8.47, 2.832, 5.102], [5.499, 6.032, 4.352], [8.183, 0.422, 9.298], [0.356, 0.969, 5.657], [3.996, 6.769, 6.747], [0.092, 4.422, 1.749], [6.193, 5.939, 1.565]], "O": [[1.298, 6.76, 6.598], [1.86, 8.082, 8.764], [2.579, 3.282, 3.576], [1.508, 6.1, 3.462], [4.571, 7.823, 2.468], [2.37, 0.101, 3.972], [6.519, 2.625, 8.341], [7.603, 4.492, 3.087], [9.988, 1.412, 1.076], [7.844, 0.297, 5.865], [8.933, 6.986, 2.677], [8.176, 3.071, 0.197], [4.136, 0.047, 9.621], [4.996, 3.783, 2.881], [6.815, 1.443, 3.551], [6.919, 8.343, 3.626], [7.901, 7.659, 8.374], [8.523, 9.694, 2.1], [8.627, 5.891, 6.394], [7.158, 5.288, 8.669], [4.91, 9.038, 7.682], [0.804, 3.615, 5.622], [9.439, 8.805, 4.435], [5.656, 4.52, 6.706], [5.973, 8.485, 0.263], [5.71, 1.705, 5.827], [9.557, 5.673, 9.051], [4.786, 4.322, 9.28], [1.423, 6.958, 1.125], [2.407, 1.813, 9.416]], "Si": [[3.526, 3.369, 2.193], [1.413, 5.459, 1.952], [4.018, 8.423, 6.379], [9.181, 0.091, 0.657], [3.501, 5.331, 9.718], [2.55, 5.768, 7.05], [9.333, 9.781, 5.759], [9.731, 2.497, 6.2], [5.466, 7.728, 3.925], [1.992, 0.527, 5.497], [8.104, 2.159, 8.905], [2.962, 0.816, 0.536], [7.205, 1.675, 5.134], [1.263, 8.266, 7.271], [6.038, 4.229, 8.255], [8.818, 8.99, 8.621], [5.284, 7.201, 1.062], [8.433, 6.121, 7.966], [1.322, 8.322, 0.188], [4.692, 5.495, 5.799], [8.455, 8.438, 3.151], [2.41, 3.347, 5.203], [4.705, 8.611, 9.294], [6.055, 5.038, 2.977]], "Y": [[9.389, 5.274, 4.474], [8.399, 5.585, 0.894], [8.61, 2.524, 2.435], [4.355, 1.461, 7.716], [4.552, 1.077, 3.914], [0.746, 3.49, 9.572], [2.351, 8.251, 3.02]]}}, "run_times": ["a learned potential's quench at 7 K/ps in LAMMPS, 4 melts to a run, 4 runs (396 to 404 atoms): 3,848 to 6,528 s each on 4 vCPUs (AMD EPYC, Intel Xeon).", "a learned potential's quench of 6 small cells in LAMMPS (80 atoms): 378 s on 4 vCPUs (AMD EPYC).", "r²SCAN relaxation, 6 runs (78 to 83 atoms): 38 to 78 s each on 16 vCPUs (AMD EPYC, Intel Xeon).", "r²SCAN single point, 6 runs (78 to 83 atoms): 4 to 12 s each on 16 vCPUs (AMD EPYC, Intel Xeon).", "HSE06 single point, 6 runs (78 to 83 atoms): 10 to 25 s each on 16 vCPUs (AMD EPYC)."]}